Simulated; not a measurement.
{"material": "P-3m1 Ag₂BaS₂(0001) on R-3c Ga₂O₃(0001)", "family": "junctions of semiconductors and insulators", "design": {"substrate": "Ga2O3 R-3c", "film": "Ag2BaS2", "fit": 1}, "method": "One abrupt interface between two stoichiometric slabs in vacuum, at 0 K, with the film strained to the substrate. Each crystal was relaxed beforehand in r²SCAN+rVV10 in VASP. The learned potential PET-MAD ranked its faces and endings, and with D3 chose the arrangement, and but for a ferromagnet set the film's thinning and inner displacements and each slab's far face, which DFT holds as they are. r²SCAN+rVV10 in our DFT code (PAW, 480 eV, dipole correction) relaxed up to 6 Å on each side of the interface, and the same atoms of each slab alone, for up to three pairs of endings. The values are those of the pair with the highest work of separation less what its two cuts cost in the potential. Band edges are those of the unstrained bulk crystals in HSE06, plus any spin–orbit shift from r²SCAN in VASP, lined up by the atoms' potentials in each slab's middle, and followed to the interface along any field there.", "check_against_measurements": {"summary": "The valence offsets were compared with published measurements on 103 pairs, whatever face was measured, and the conduction offsets on 40, many of them derived from measured gaps. They were 0.91 and 0.93 eV off (root mean square). Half of the valence offsets were within 0.38 eV, but 19 missed by over 1 eV, and the worst by 3.9 eV. Sorted afterwards, those with a face that is said to be made neutral by a partly filled plane, or with a warning of a field, did no better than predicting no change, and those with a gap of over 6 eV were about 1.2 eV off. The work and the dipole are unchecked. About a fifth of the library was added after this comparison: most of its magnets, ordered alloys and semimetals, every crystal of over 24 atoms, and those with Pr, Nd or a noble gas.", "properties": {"valence offset": {"bar": "missed, with a mean error in a change of 0.92 eV, against a bar of 0.35 and 1.76 for predicting no change", "least_change_taken_as_resolved": "0.95 eV"}, "conduction offset": {"bar": "missed, with a mean error in a change of 0.70 eV, against a bar of 0.35 and 1.42 for predicting no change", "least_change_taken_as_resolved": "0.95 eV"}}}, "known_limit": "Our DFT code often warns that a k-mesh, which is shifted off Γ, lacks the crystal's symmetry. For 107 bulk crystals with that warning, the HSE06 gaps were within 0.1 eV of VASP's. Its effect on the slabs is untested.", "warnings": ["Nothing tests whether the two crystals would react, or whether this interface could be grown. Other faces, endings or oxygen contents can give very different values."], "substrate": {"formula": "Ga2O3", "space_group": "R-3c", "lattice_lengths_A": [4.985, 4.985, 13.421], "face": "(0001)", "cells_in_the_ending": 1, "outer_planes_before_relaxing": "Ga, O₃ at 0.8 Å, Ga at 1.6 Å, Ga at 2.2 Å", "hse06_gap_eV": 4.63, "spin_orbit_coupling_included": true, "bare_ionisation_energy_eV": 7.95, "bare_electron_affinity_eV": 3.31}, "film": {"formula": "Ag2BaS2", "space_group": "P-3m1", "lattice_lengths_A": [4.353, 4.353, 7.203], "face": "(0001)", "cells_in_the_ending": 1, "outer_planes_before_relaxing": "Ag, S at 0.9 Å, Ba at 2.7 Å", "hse06_gap_eV": 1.99, "spin_orbit_coupling_included": true, "bare_ionisation_energy_eV": 5.57, "bare_electron_affinity_eV": 3.59}, "fit": "4 cells of Ag₂BaS₂(0001) on 3 of Ga₂O₃(0001), with [2-1-10] along [10-10], in 64.6 Å² and 200 atoms; the film is strained by −0.8% and −0.8% in the plane and +0.8% along its normal", "values": {"valence_offset_eV": 1.03, "conduction_offset_eV": -1.62, "work_of_separation_J_per_m2": 1.0, "shortest_distance_across_A": 2.41, "interface_dipole_eV": -1.35, "alignment": "straddling (type I), with the lower conduction edge in Ag₂BaS₂ and the higher valence edge in Ag₂BaS₂"}, "standard_errors": {}, "definitions": {"valence_offset_eV": "The film's valence edge less the substrate's.", "conduction_offset_eV": "The film's conduction edge less the substrate's.", "work_of_separation_J_per_m2": "The energy to part the interface into two relaxed slabs, with the film still strained.", "shortest_distance_across_A": "The shortest distance between an atom of the substrate and one of the film.", "interface_dipole_eV": "How far joining raises the film's levels against the substrate's, from where a common vacuum level puts them."}, "search": ["the learned potential PET-MAD, with D3's dispersion, relaxed 32 placings, and has a work of separation of 0.96 J/m² for this one", "Ga₂O₃ ends, before relaxing and in one cell of its face, in Ga, O₃ at 0.8 Å, Ga at 1.6 Å, Ga at 2.2 Å", "Ag₂BaS₂ ends, before relaxing and in one cell of its face, in Ag, S at 0.9 Å, Ba at 2.7 Å"], "other_endings": [], "bonding": "shortest distance across 2.41 Å (Ag–O, the film's atom first); contacts within 1.17 times their covalent radii and 0.7 Å of both atoms' shortest: Ag–O 4.6 per nm² at 2.41–2.42 Å, S–Ga 4.6 per nm² at 2.48 Å, Ag–Ga 4.6 per nm² at 2.93 Å", "structure": {"cell_A": [[0.0, 8.635, 0.0], [-7.478, -4.318, 0.0], [0.0, 0.0, 60.48]], "symbols": "Ga O O O Ga Ga O O O Ga Ga O O O Ga Ga O O O Ga Ga O O O Ga Ga O O O Ga Ga O O O Ga Ga O O O Ga Ga O O O Ga Ga O O O Ga Ga O O O Ga Ga O O O Ga Ga O O O Ga Ga O O O Ga Ga O O O Ga Ga O O O Ga Ga O O O Ga Ga O O O Ga Ga O O O Ga Ga O O O Ga Ga O O O Ga Ga O O O Ga Ga O O O Ga Ga O O O Ga Ag S Ba S Ag Ag S Ba S Ag Ag S Ba S Ag Ag S Ba S Ag Ag S Ba S Ag Ag S Ba S Ag Ag S Ba S Ag Ag S Ba S Ag Ag S Ba S Ag Ag S Ba S Ag Ag S Ba S Ag Ag S Ba S Ag Ag S Ba S Ag Ag S Ba S Ag Ag S Ba S Ag Ag S Ba S Ag", "substrate_atoms": 120, "positions_from_the_learned_potential_A": [[-4.99, 2.88, 7.79], [-3.22, 2.94, 7.92], [-5.92, 4.38, 7.92], [-0.83, 1.32, 7.93], [-2.49, 1.44, 8.81], [-2.49, 4.32, 9.17], [-1.73, 2.78, 10.16], [-4.03, 1.43, 10.16], [-1.72, 0.11, 10.16], [-4.99, 2.88, 11.02], [-2.49, 1.44, 11.58], [-5.74, 1.57, 12.41], [-3.47, 2.88, 12.41], [-5.74, 4.19, 12.41], [-2.49, 4.32, 13.24], [-4.99, 2.88, 13.83], [-4.23, 1.31, 14.65], [-4.01, 4.32, 14.65], [-1.74, 3.01, 14.65], [-2.49, 1.44, 15.48], [-2.49, 4.32, 16.06], [-3.25, 0.13, 16.89], [-0.98, 1.44, 16.89], [-3.25, 2.75, 16.89], [-4.99, 2.88, 17.71], [-2.49, 1.44, 18.3], [-4.23, 4.19, 19.1], [-6.5, 2.88, 19.14], [-4.24, 1.56, 19.13], [-2.49, 4.32, 19.88], [-5.0, 2.87, 20.53], [-3.26, 2.97, 21.31], [-5.95, 4.33, 21.38], [-0.77, 1.32, 21.38], [-2.51, 1.44, 22.31], [-2.49, 4.32, 22.58], [-1.82, 2.82, 23.53], [-4.1, 1.45, 23.67], [-1.68, 0.11, 23.63], [-4.98, 3.01, 24.09], [-0.0, 2.88, 7.79], [-5.71, -1.38, 7.92], [-0.94, 4.38, 7.92], [-3.32, 5.63, 7.93], [-4.99, 5.76, 8.81], [-4.99, 0.0, 9.17], [-4.22, -1.54, 10.16], [-6.53, -2.88, 10.16], [-4.21, 4.42, 10.16], [-0.0, 2.88, 11.02], [-4.99, -2.88, 11.58], [-0.76, 1.57, 12.41], [-5.97, -1.44, 12.41], [-0.76, 4.19, 12.41], [-4.99, -0.0, 13.24], [-0.0, 2.88, 13.83], [-6.72, -3.01, 14.65], [-6.5, -0.0, 14.65], [-4.23, -1.31, 14.65], [-4.99, 5.76, 15.48], [-4.99, -0.0, 16.06], [-5.74, 4.45, 16.89], [-3.47, 5.76, 16.89], [-5.74, -1.57, 16.89], [-0.0, 2.88, 17.71], [-4.99, 5.76, 18.3], [-6.71, -0.13, 19.13], [-1.51, 2.88, 19.11], [-6.72, -2.75, 19.14], [-4.98, -0.0, 19.96], [-7.47, -1.45, 20.53], [-5.73, -1.33, 21.41], [-0.94, 4.33, 21.31], [-3.28, 5.65, 21.31], [-4.97, -2.86, 22.31], [-4.98, -0.0, 22.78], [-4.17, -1.49, 23.67], [-6.54, -2.92, 23.63], [-4.12, 4.49, 23.53], [-0.11, 2.82, 24.09], [-2.49, 7.2, 7.79], [-0.73, 7.26, 7.92], [-3.43, 0.06, 7.92], [-5.82, 1.32, 7.93], [-0.0, 5.76, 8.81], [-0.0, 0.0, 9.17], [-6.71, 2.78, 10.16], [-1.54, 5.75, 10.16], [-6.7, 0.11, 10.16], [-2.49, -1.44, 11.02], [-0.0, 5.76, 11.58], [-3.25, 5.89, 12.41], [-0.98, 7.2, 12.41], [-3.25, -0.13, 12.41], [-0.0, 8.64, 13.24], [-2.49, 7.2, 13.83], [-1.74, 5.63, 14.65], [-1.51, -0.0, 14.65], [-6.72, 3.01, 14.65], [-0.0, 5.76, 15.48], [-0.0, 8.64, 16.06], [-0.76, 4.45, 16.89], [-5.97, 1.44, 16.89], [-0.76, 7.07, 16.89], [-2.49, 7.2, 17.71], [-0.0, 5.76, 18.3], [-1.73, -0.13, 19.13], [-4.01, -1.43, 19.13], [-1.74, 5.89, 19.11], [-7.48, 4.32, 19.95], [-2.49, -1.42, 20.54], [-0.75, 7.3, 21.38], [-3.46, 0.01, 21.4], [-5.76, 1.31, 21.4], [-7.47, 1.42, 22.31], [-7.48, -4.32, 22.72], [-6.73, 2.81, 23.63], [-1.53, 5.64, 23.53], [-6.68, 0.04, 23.67], [-2.38, 7.13, 24.09], [-1.24, 6.49, 52.69], [-2.49, 0.01, 52.2], [-3.73, -2.15, 50.26], [-1.24, 6.49, 48.4], [-2.49, 0.01, 47.51], [-1.25, 6.49, 45.72], [-2.49, 0.01, 44.85], [-3.74, -2.15, 42.99], [-1.25, 6.49, 41.12], [-2.49, 0.01, 40.25], [-1.25, 6.49, 38.46], [-2.49, 0.01, 37.59], [-3.74, -2.15, 35.73], [-1.25, 6.49, 33.86], [-2.49, 0.01, 32.99], [-1.25, 6.49, 31.2], [-2.45, -0.03, 30.3], [-3.78, -2.18, 28.53], [-1.6, 6.69, 26.41], [-2.84, 0.97, 25.64], [-1.24, 2.17, 52.69], [-2.49, 4.33, 52.2], [-3.73, 2.17, 50.26], [-1.24, 2.17, 48.4], [-2.49, 4.33, 47.51], [-1.25, 2.17, 45.72], [-2.49, 4.33, 44.85], [-3.74, 2.17, 42.99], [-1.25, 2.17, 41.12], [-2.49, 4.33, 40.25], [-1.25, 2.17, 38.46], [-2.49, 4.33, 37.59], [-3.74, 2.17, 35.73], [-1.25, 2.17, 33.86], [-2.49, 4.33, 32.99], [-1.25, 2.17, 31.2], [-2.49, 4.33, 30.35], [-3.69, 2.14, 28.52], [-0.88, 2.37, 26.41], [-2.5, 4.32, 25.82], [-4.98, 4.33, 52.69], [-6.23, -2.15, 52.2], [-7.47, -4.3, 50.26], [-4.98, 4.33, 48.4], [-6.23, -2.15, 47.51], [-4.99, 4.33, 45.72], [-6.23, -2.15, 44.85], [-0.0, 0.01, 42.99], [-4.99, 4.33, 41.12], [-6.23, -2.15, 40.25], [-4.99, 4.33, 38.46], [-6.23, -2.15, 37.59], [-0.0, 0.01, 35.73], [-4.99, 4.33, 33.86], [-6.23, -2.15, 32.99], [-4.99, 4.33, 31.2], [-6.28, -2.16, 30.29], [-0.0, 0.01, 28.22], [-5.0, 3.9, 26.4], [-5.22, -2.33, 25.64], [-4.98, 0.01, 52.69], [-6.23, 2.17, 52.2], [-7.47, 0.01, 50.26], [-4.98, 0.01, 48.4], [-6.23, 2.17, 47.51], [-4.99, 0.01, 45.72], [-6.23, 2.17, 44.85], [-0.0, 4.33, 42.99], [-4.99, 0.01, 41.12], [-6.23, 2.17, 40.25], [-4.99, 0.01, 38.46], [-6.23, 2.17, 37.59], [-0.0, 4.33, 35.73], [-4.99, 0.01, 33.86], [-6.23, 2.17, 32.99], [-4.99, 0.01, 31.2], [-6.22, 2.22, 30.29], [-0.0, 4.38, 28.52], [-4.98, 0.0, 26.75], [-6.88, 1.38, 25.64]], "relaxed_positions_A": [[-4.99, 2.88, 7.79], [-3.22, 2.94, 7.92], [-5.92, 4.38, 7.92], [-0.83, 1.32, 7.93], [-2.49, 1.44, 8.81], [-2.49, 4.32, 9.17], [-1.73, 2.78, 10.16], [-4.03, 1.43, 10.16], [-1.72, 0.11, 10.16], [-4.99, 2.88, 11.02], [-2.49, 1.44, 11.58], [-5.74, 1.57, 12.41], [-3.47, 2.88, 12.41], [-5.74, 4.19, 12.41], [-2.49, 4.32, 13.24], [-4.99, 2.88, 13.83], [-4.23, 1.31, 14.65], [-4.01, 4.32, 14.65], [-1.74, 3.01, 14.65], [-2.49, 1.44, 15.48], [-2.49, 4.32, 16.06], [-3.25, 0.13, 16.89], [-0.98, 1.44, 16.89], [-3.25, 2.75, 16.89], [-4.99, 2.88, 17.71], [-2.49, 1.44, 18.3], [-4.23, 4.18, 19.1], [-6.5, 2.88, 19.13], [-4.24, 1.56, 19.12], [-2.49, 4.32, 19.87], [-5.0, 2.87, 20.53], [-3.25, 2.97, 21.3], [-5.95, 4.33, 21.37], [-0.78, 1.32, 21.37], [-2.51, 1.44, 22.31], [-2.49, 4.32, 22.57], [-1.82, 2.83, 23.51], [-4.09, 1.45, 23.65], [-1.68, 0.11, 23.61], [-4.98, 3.0, 24.09], [-0.0, 2.88, 7.79], [-5.71, -1.38, 7.92], [-0.94, 4.38, 7.92], [-3.32, 5.63, 7.93], [-4.99, 5.76, 8.81], [-4.99, 0.0, 9.17], [-4.22, -1.54, 10.16], [-6.53, -2.88, 10.16], [-4.21, 4.42, 10.16], [-0.0, 2.88, 11.02], [-4.99, -2.88, 11.58], [-0.76, 1.57, 12.41], [-5.97, -1.44, 12.41], [-0.76, 4.19, 12.41], [-4.99, 0.0, 13.24], [0.0, 2.88, 13.83], [-6.72, -3.01, 14.65], [-6.5, 0.0, 14.65], [-4.23, -1.31, 14.65], [-4.99, 5.76, 15.48], [-4.99, 0.0, 16.06], [-5.74, 4.45, 16.89], [-3.47, 5.76, 16.89], [-5.74, -1.57, 16.89], [0.0, 2.88, 17.71], [-4.99, 5.76, 18.3], [-6.71, -0.13, 19.12], [-1.51, 2.88, 19.1], [-6.72, -2.75, 19.13], [-4.99, 0.0, 19.95], [-7.47, -1.45, 20.53], [-5.73, -1.33, 21.39], [-0.94, 4.34, 21.3], [-3.28, 5.65, 21.3], [-4.97, -2.86, 22.31], [-4.99, 0.0, 22.77], [-4.18, -1.49, 23.65], [-6.54, -2.91, 23.61], [-4.12, 4.48, 23.51], [-0.11, 2.82, 24.09], [-2.49, 7.2, 7.79], [-0.73, 7.26, 7.92], [-3.43, 0.06, 7.92], [-5.82, 1.32, 7.93], [-0.0, 5.76, 8.81], [-0.0, 0.0, 9.17], [-6.71, 2.78, 10.16], [-1.54, 5.75, 10.16], [-6.7, 0.11, 10.16], [-2.49, -1.44, 11.02], [-0.0, 5.76, 11.58], [-3.25, 5.89, 12.41], [-0.98, 7.2, 12.41], [-3.25, -0.13, 12.41], [0.0, 8.64, 13.24], [-2.49, 7.2, 13.83], [-1.74, 5.63, 14.65], [-1.51, 0.0, 14.65], [-6.72, 3.01, 14.65], [0.0, 5.76, 15.48], [0.0, 8.64, 16.06], [-0.76, 4.45, 16.89], [-5.97, 1.44, 16.89], [-0.76, 7.07, 16.89], [-2.49, 7.2, 17.71], [0.0, 5.76, 18.3], [-1.73, -0.13, 19.13], [-4.01, -1.43, 19.12], [-1.74, 5.89, 19.1], [-7.48, 4.32, 19.95], [-2.49, -1.42, 20.53], [-0.75, 7.3, 21.37], [-3.46, 0.02, 21.39], [-5.76, 1.31, 21.39], [-7.47, 1.42, 22.31], [-7.48, -4.32, 22.71], [-6.73, 2.81, 23.61], [-1.54, 5.65, 23.51], [-6.68, 0.05, 23.65], [-2.39, 7.13, 24.09], [-1.24, 6.48, 52.66], [-2.49, 0.0, 52.18], [-3.73, -2.15, 50.23], [-1.24, 6.48, 48.38], [-2.49, 0.0, 47.49], [-1.25, 6.48, 45.7], [-2.49, 0.0, 44.82], [-3.74, -2.15, 42.96], [-1.25, 6.48, 41.1], [-2.49, 0.0, 40.22], [-1.25, 6.48, 38.44], [-2.49, 0.0, 37.56], [-3.74, -2.15, 35.7], [-1.25, 6.48, 33.84], [-2.49, 0.0, 32.96], [-1.25, 6.48, 31.17], [-2.45, -0.03, 30.29], [-3.78, -2.18, 28.52], [-1.59, 6.67, 26.39], [-2.84, 0.94, 25.65], [-1.24, 2.16, 52.66], [-2.49, 4.32, 52.18], [-3.73, 2.16, 50.23], [-1.24, 2.16, 48.38], [-2.49, 4.32, 47.49], [-1.25, 2.16, 45.7], [-2.49, 4.32, 44.82], [-3.74, 2.16, 42.96], [-1.25, 2.16, 41.1], [-2.49, 4.32, 40.22], [-1.25, 2.16, 38.44], [-2.49, 4.32, 37.56], [-3.74, 2.16, 35.7], [-1.25, 2.16, 33.84], [-2.49, 4.32, 32.96], [-1.25, 2.16, 31.17], [-2.49, 4.32, 30.34], [-3.7, 2.14, 28.52], [-0.9, 2.36, 26.39], [-2.5, 4.32, 25.81], [-4.98, 4.32, 52.66], [-6.23, -2.16, 52.18], [-7.47, -4.31, 50.23], [-4.98, 4.32, 48.38], [-6.23, -2.16, 47.49], [-4.99, 4.32, 45.7], [-6.23, -2.15, 44.82], [-0.0, 0.0, 42.96], [-4.99, 4.32, 41.1], [-6.23, -2.16, 40.22], [-4.99, 4.32, 38.44], [-6.23, -2.15, 37.56], [-0.0, 0.0, 35.7], [-4.99, 4.32, 33.84], [-6.23, -2.16, 32.96], [-4.99, 4.32, 31.17], [-6.28, -2.17, 30.29], [-0.0, 0.0, 28.18], [-4.99, 3.92, 26.39], [-5.24, -2.33, 25.65], [-4.98, 0.0, 52.66], [-6.23, 2.16, 52.18], [-7.47, 0.0, 50.23], [-4.98, 0.0, 48.38], [-6.23, 2.16, 47.49], [-4.99, 0.0, 45.7], [-6.23, 2.16, 44.82], [-0.0, 4.32, 42.96], [-4.99, 0.0, 41.1], [-6.23, 2.16, 40.22], [-4.99, 0.0, 38.44], [-6.23, 2.16, 37.56], [-0.0, 4.32, 35.7], [-4.99, 0.0, 33.84], [-6.23, 2.16, 32.96], [-4.99, 0.0, 31.17], [-6.23, 2.21, 30.29], [0.0, 4.37, 28.52], [-4.98, 0.0, 26.69], [-6.87, 1.39, 25.64]], "largest_force_eV_per_A": 0.02}, "run_times": ["structure search with the learned potential PET-MAD and D3 (200 atoms): 667 s on 16 vCPUs (AMD EPYC).", "r²SCAN+rVV10 potentials and edges of a bulk crystal in our DFT code, 2 runs (5 to 10 atoms): 5 to 6 s each on 16 vCPUs (AMD EPYC).", "HSE06 band edges of a bulk crystal in our DFT code, 2 runs (5 to 10 atoms): 7 s each on 16 vCPUs (AMD EPYC).", "r²SCAN+rVV10 relaxation of a slab in our DFT code, 3 runs (80 to 200 atoms): 28 to 1,584 s each on 16 vCPUs (AMD EPYC, Intel Xeon).", "r²SCAN+rVV10 single point of a slab in our DFT code (200 atoms): 253 s on 60 vCPUs (AMD EPYC).", "r²SCAN+rVV10 single point of a slab in our DFT code, 2 runs (80 to 120 atoms): 89 to 144 s each on 16 vCPUs (AMD EPYC, Intel Xeon)."]}